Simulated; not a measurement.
{"series": "The 180° wall on (11-20), the armchair inversion boundary, in AlN with about 67% of its Al replaced, in arrangement 1", "what_changes": "the guests", "about": "These values are gathered from the members' own records, and the series may have further members that aren't given here. A pair of members is compared in the methods that have both. The methods disagree on it if two put it in opposite orders, each by more than any stated margin, and it's otherwise too close to tell if one is within that margin. Signs are counted likewise. A percentage is null where the mean size is within the margin. Agreement between methods doesn't show that they're right.", "quantities": [{"quantity": "the wall's energy, in mJ/m²", "methods_and_checks": ["Plane-wave PAW DFT at 0 K in the DFT code. The structures are r²SCAN+rVV10's, and the other methods are single points on those, scaled to their own lattices. No directly measured wall energy was found to check these against."], "members": [{"member": "Ga", "r²SCAN+rVV10": 368.0, "r²SCAN": 349.0, "PBEsol": 348.0, "LDA": 372.0, "HSE06": 345.0}, {"member": "Sc and Ga in the ratio 1:1", "r²SCAN+rVV10": 215.0, "r²SCAN": 205.0, "PBEsol": 199.0, "LDA": 211.0, "HSE06": 201.0}], "agreement": {"margin": 10.0, "all methods": {"on_each_member's_sign": {"agree": 2, "disagree": 0}, "on_each_pair's_order": {"agree": 1, "disagree": 0}}, "r²SCAN against r²SCAN+rVV10": {"on_each_member's_sign": {"agree": 2, "disagree": 0}, "on_each_pair's_order": {"agree": 1, "disagree": 0}, "mean_difference": -14.5, "mean_absolute_difference_as_percent_of_the_mean_size": 5.0, "mean_absolute_difference_in_changes_between_members_as_percent_of_their_mean_size": 5.9}, "PBEsol against r²SCAN+rVV10": {"on_each_member's_sign": {"agree": 2, "disagree": 0}, "on_each_pair's_order": {"agree": 1, "disagree": 0}, "mean_difference": -18.0, "mean_absolute_difference_as_percent_of_the_mean_size": 6.2, "mean_absolute_difference_in_changes_between_members_as_percent_of_their_mean_size": 2.6}, "LDA against r²SCAN+rVV10": {"on_each_member's_sign": {"agree": 2, "disagree": 0}, "on_each_pair's_order": {"agree": 1, "disagree": 0}, "mean_difference": 0.0, "mean_absolute_difference_as_percent_of_the_mean_size": 1.4, "mean_absolute_difference_in_changes_between_members_as_percent_of_their_mean_size": 5.2}, "HSE06 against r²SCAN+rVV10": {"on_each_member's_sign": {"agree": 2, "disagree": 0}, "on_each_pair's_order": {"agree": 1, "disagree": 0}, "mean_difference": -18.5, "mean_absolute_difference_as_percent_of_the_mean_size": 6.3, "mean_absolute_difference_in_changes_between_members_as_percent_of_their_mean_size": 5.9}}}, {"quantity": "the mean barrier to one step of the wall, in mJ/m²", "methods_and_checks": ["Plane-wave PAW DFT at 0 K in the DFT code. The structures are r²SCAN+rVV10's, and the other methods are single points on those, scaled to their own lattices. These barriers are for a periodic cell, and none has been checked against a measurement. In AlN eight defects' effects on one changed by 100% of their mean size, on average, in a cell of twice the area. The wall was held flat, so that all the rows of atoms in one plane reverse together. A wall that moves row by row meets lower barriers."], "members": [{"member": "Ga", "r²SCAN+rVV10": 343.0, "r²SCAN": 343.0, "PBEsol": 319.0, "LDA": 336.0, "HSE06": 344.0}, {"member": "Sc and Ga in the ratio 1:1", "r²SCAN+rVV10": 199.0, "r²SCAN": 200.0, "PBEsol": 180.0, "LDA": 189.0, "HSE06": 198.0}], "agreement": {"margin": 10.0, "all methods": {"on_each_member's_sign": {"agree": 2, "disagree": 0}, "on_each_pair's_order": {"agree": 1, "disagree": 0}}, "r²SCAN against r²SCAN+rVV10": {"on_each_member's_sign": {"agree": 2, "disagree": 0}, "on_each_pair's_order": {"agree": 1, "disagree": 0}, "mean_difference": 0.5, "mean_absolute_difference_as_percent_of_the_mean_size": 0.2, "mean_absolute_difference_in_changes_between_members_as_percent_of_their_mean_size": 0.7}, "PBEsol against r²SCAN+rVV10": {"on_each_member's_sign": {"agree": 2, "disagree": 0}, "on_each_pair's_order": {"agree": 1, "disagree": 0}, "mean_difference": -21.5, "mean_absolute_difference_as_percent_of_the_mean_size": 7.9, "mean_absolute_difference_in_changes_between_members_as_percent_of_their_mean_size": 3.5}, "LDA against r²SCAN+rVV10": {"on_each_member's_sign": {"agree": 2, "disagree": 0}, "on_each_pair's_order": {"agree": 1, "disagree": 0}, "mean_difference": -8.5, "mean_absolute_difference_as_percent_of_the_mean_size": 3.1, "mean_absolute_difference_in_changes_between_members_as_percent_of_their_mean_size": 2.1}, "HSE06 against r²SCAN+rVV10": {"on_each_member's_sign": {"agree": 2, "disagree": 0}, "on_each_pair's_order": {"agree": 1, "disagree": 0}, "mean_difference": 0.0, "mean_absolute_difference_as_percent_of_the_mean_size": 0.4, "mean_absolute_difference_in_changes_between_members_as_percent_of_their_mean_size": 1.4}}}]}